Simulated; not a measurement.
{"series": "Adsorption of aniline on anatase TiO₂(001)", "what_changes": "how the surface is ended", "about": "These values are gathered from the members' own records, and the series may have further members that aren't given here. A pair of members is compared in the methods that have both. The methods disagree on it if two put it in opposite orders, each by more than any stated margin, and it's otherwise too close to tell if one is within that margin. Signs are counted likewise. A percentage is null where the mean size is within the margin. Agreement between methods doesn't show that they're right.", "quantities": [{"quantity": "adsorption energy, in eV", "methods_and_checks": ["Plane-wave PAW DFT, with one adsorbate in a periodic slab's cell. A learned potential proposed the poses, r²SCAN+rVV10 relaxed the best, and the other functionals took its lowest structure, which they relaxed again on metals and left as it was elsewhere, so another form may be lower in them. Each value is for the lowest structure found in which the adsorbate stays whole, counted from the clean slab and the free adsorbate, and is negative for binding. A member that reacted in every start, or in effect in its lowest structure, is missing. Reactions weren't searched for and no barrier was calculated, so a member with no remark on a lower product may be only metastable too. Members can also differ in their cell, as each one's coverage shows, and unlike surfaces in their slab's thickness and in how fully they're ended."], "members": [{"member": "bare anatase TiO₂(001)", "note": "0.8 per nm²; N bonded to the surface's Ti at 2.17 Å, hydrogen-bonded, with 1 Ti–O bond of the slab opened; counted from a metastable form of the clean slab", "r²SCAN+rVV10": -1.95, "rev-vdW-DF2": -1.72, "RPBE-D3": -1.76, "HSE06-D3": -2.21, "ωB97M-V": -2.02}, {"member": "fluorinated anatase TiO₂(001), with 4.7 terminal F per nm²", "note": "0.8 per nm²; N bonded to the surface's Ti at 2.20 Å; its class is unchecked against measurements", "r²SCAN+rVV10": -1.43, "rev-vdW-DF2": -1.18, "RPBE-D3": -1.13, "HSE06-D3": -1.34, "ωB97M-V": -1.42}, {"member": "hydroxylated anatase TiO₂(001), with 4.7 terminal OH per nm²", "note": "0.8 per nm²; N bonded to the surface's Ti at 2.30 Å; its class is unchecked against measurements", "r²SCAN+rVV10": -1.07, "rev-vdW-DF2": -0.88, "RPBE-D3": -0.96, "HSE06-D3": -1.19, "ωB97M-V": -1.14}], "agreement": {"margin": 0.05, "all methods": {"on_each_member's_sign": {"agree": 3, "disagree": 0}, "on_each_pair's_order": {"agree": 3, "disagree": 0}}, "rev-vdW-DF2 against r²SCAN+rVV10": {"on_each_member's_sign": {"agree": 3, "disagree": 0}, "on_each_pair's_order": {"agree": 3, "disagree": 0}, "mean_difference": 0.223, "mean_absolute_difference_as_percent_of_the_mean_size": 15.1, "mean_absolute_difference_in_changes_between_members_as_percent_of_their_mean_size": 6.8}, "RPBE-D3 against r²SCAN+rVV10": {"on_each_member's_sign": {"agree": 3, "disagree": 0}, "on_each_pair's_order": {"agree": 3, "disagree": 0}, "mean_difference": 0.2, "mean_absolute_difference_as_percent_of_the_mean_size": 13.5, "mean_absolute_difference_in_changes_between_members_as_percent_of_their_mean_size": 21.6}, "HSE06-D3 against r²SCAN+rVV10": {"on_each_member's_sign": {"agree": 3, "disagree": 0}, "on_each_pair's_order": {"agree": 3, "disagree": 0}, "mean_difference": -0.0967, "mean_absolute_difference_as_percent_of_the_mean_size": 10.6, "mean_absolute_difference_in_changes_between_members_as_percent_of_their_mean_size": 39.8}, "ωB97M-V against r²SCAN+rVV10": {"on_each_member's_sign": {"agree": 3, "disagree": 0}, "on_each_pair's_order": {"agree": 3, "disagree": 0}, "mean_difference": -0.0433, "mean_absolute_difference_as_percent_of_the_mean_size": 3.4, "mean_absolute_difference_in_changes_between_members_as_percent_of_their_mean_size": 9.1}}}]}